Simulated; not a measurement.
{"property": "wetting of a surface by a metal: the energies of its first pseudomorphic layers", "metal": "W", "substrate": "bare TaC(100)", "series": ["Whole layers on bare TaC(100), by the metal", "Whole layers of W, by the substrate"], "slab": "The slab was cut from the bulk crystal, with 8 atomic layers. The lowest 2 are held at the bulk's places. Its cell has 16 atoms. ", "method": "Plane-wave PAW DFT, with a dipole correction, a 15×15 k-mesh and 0.15 eV of Gaussian smearing, from which the energies are extrapolated to none. r²SCAN+rVV10 (cutoff 450 eV) chose the structures. PBEsol (420 eV), rev-vdW-DF2 (420 eV) and RPBE (420 eV) relaxed those again wherever they give a value, with no wider search. All are on r²SCAN+rVV10's lattice. In the DFT code each final energy had a search for lower electronic states with collinear spins, which doesn't try every magnetic order. There is no spin–orbit, zero-point or thermal term, and no vibrations were calculated. The free atom is in each method's lowest state, which needn't be the real atom's.", "search": "Each layer has one atom in the face's smallest cell. It was relaxed from several symmetric places on each of the lowest stacks so far. Each method then relaxed the best again from a shifted start with no symmetry, while the other places may be saddles. The face's smallest cell allows nothing with a longer period, such as a slightly denser or looser layer, a dislocation, a ripple, or an alloy or antiferromagnetic order within a layer, any of which could lie lower. The clean face is unreconstructed too, which favours wetting where the real one reconstructs.", "definitions": "A layer's energy is the best stack's with it less the best without it, for each atom, over the unstrained bulk metal. If the first is negative, a whole layer is lower than large islands on this bare surface, so the metal wets it in equilibrium. If it's positive, this pseudomorphic layer alone doesn't wet.", "known_errors": "This method missed our own mark against measurements. In r²SCAN+rVV10 the first layer's sign gave the observed growth in 29 of 35 pairs, and wrongly said 'wets' in 1 and 'does not wet' in 5, while guessing that metals alone are wetted gets 29. Most of the latter misses are cobalt's. Real growth needn't be in equilibrium, and no nitride or carbide was among those pairs. On twelve of their own faces, metals' layers, which should be zero, were within 0.04 eV of it (about 1% of their cohesive energies). The smallest cell can hold a layer that isn't stable. ", "layers'_energies_over_the_bulk_metal_eV": {"layer 1": {"r²SCAN+rVV10": 2.02, "PBEsol": 1.85, "rev-vdW-DF2": 1.76, "RPBE": 1.82}, "layer 2": {"r²SCAN+rVV10": -0.42, "PBEsol": -0.43, "rev-vdW-DF2": -0.4, "RPBE": -0.32}, "layer 3": {"r²SCAN+rVV10": 0.33, "PBEsol": 0.31, "rev-vdW-DF2": 0.3, "RPBE": 0.3}}, "agreement_on_the_sign": {"layer 1": "all 4 methods agree", "layer 2": "all 4 methods agree", "layer 3": "all 4 methods agree"}, "first_layer's_change_of_the_surface_energy_J_per_m2": {"r²SCAN+rVV10": 3.27, "PBEsol": 2.98, "rev-vdW-DF2": 2.84, "RPBE": 2.93}, "first_layer's_binding_against_free_atoms_eV": {"r²SCAN+rVV10": 6.33, "PBEsol": 7.3, "rev-vdW-DF2": 6.97, "RPBE": 5.84}, "free_atom's_unpaired_electrons": {"r²SCAN+rVV10": 6.0, "PBEsol": 6.0, "rev-vdW-DF2": 6.0, "RPBE": 6.0}, "bulk_metal_cohesive_energy_eV": {"r²SCAN+rVV10": 8.35, "PBEsol": 9.14, "rev-vdW-DF2": 8.73, "RPBE": 7.65}, "in_r²SCAN+rVV10": {"surface_cell_ang": [[2.62, -1.747], [1.747, 2.62]], "bulk_metal": "bcc, with a = 3.162 Å", "principal_strains_of_the_layers_percent": {"against its own bcc (100)": [-0.4, -0.4]}, "clean_slab": {"work_function_eV": 3.68}, "with 1 layer": {"neighbours_beneath_from_the_first_layer_up": ["1 C at 1.98 Å, and straight above C at a depth of 1.98 Å"], "top_layer's_other_places_over_this_one_eV": {"2 C at 2.22 Å": 1.01, "1 Ta at 2.69 Å, and straight above Ta at a depth of 2.69 Å": 2.99}, "bader_charges_from_the_first_layer_up_e": [0.14], "Hirshfeld_moments_from_the_first_layer_up_muB": [0.0], "top_layer's_d_band_centre_within_-10_to_8_eV_of_the_Fermi_level_eV": 0.13, "work_function_eV": 4.34, "atoms_ang": ["Ta 0.000 0.000 2.000", "C 2.184 0.437 2.000", "C 0.000 0.000 4.227", "Ta 2.184 0.437 4.227", "Ta 0.000 0.000 6.436", "C 2.184 0.437 6.458", "C 0.000 0.000 8.649", "Ta 2.184 0.437 8.710", "Ta 0.000 0.000 10.888", "C 2.184 0.437 10.904", "C 0.000 0.000 13.132", "Ta 2.184 0.437 13.089", "Ta 0.000 0.000 15.384", "C 2.184 0.437 15.342", "Ta 2.184 0.437 17.543", "C 0.000 0.000 17.542", "W 0.000 0.000 19.517"]}, "with 2 layers": {"neighbours_beneath_from_the_first_layer_up": ["1 C at 2.11 Å, and straight above C at a depth of 2.11 Å", "4 W at 2.59 Å, and straight above Ta at a depth of 3.37 Å"], "bader_charges_from_the_first_layer_up_e": [0.22, -0.13], "Hirshfeld_moments_from_the_first_layer_up_muB": [0.0, 0.0], "top_layer's_d_band_centre_within_-10_to_8_eV_of_the_Fermi_level_eV": 0.13, "work_function_eV": 4.23, "atoms_ang": ["Ta 0.000 0.000 2.000", "C 2.184 0.437 2.000", "C 0.000 0.000 4.227", "Ta 2.184 0.437 4.227", "Ta 0.000 0.000 6.429", "C 2.184 0.437 6.456", "C 0.000 0.000 8.644", "Ta 2.184 0.437 8.703", "Ta 0.000 0.000 10.892", "C 2.184 0.437 10.887", "C 0.000 0.000 13.129", "Ta 2.184 0.437 13.067", "Ta 0.000 0.000 15.349", "C 2.184 0.437 15.340", "Ta 2.184 0.437 17.562", "C 0.000 0.000 17.500", "W 0.000 0.000 19.609", "W 2.184 0.437 20.937"]}, "with 3 layers": {"neighbours_beneath_from_the_first_layer_up": ["1 C at 2.07 Å, and straight above C at a depth of 2.07 Å", "4 W at 2.71 Å, and straight above Ta at a depth of 3.51 Å", "4 W at 2.66 Å and 1 W at 3.00 Å, and straight above W at a depth of 3.00 Å"], "bader_charges_from_the_first_layer_up_e": [0.17, 0.06, -0.11], "Hirshfeld_moments_from_the_first_layer_up_muB": [0.07, -0.05, 0.79], "top_layer's_d_band_centre_within_-10_to_8_eV_of_the_Fermi_level_eV": 0.03, "work_function_eV": 4.28, "atoms_ang": ["Ta 0.000 0.000 2.000", "C 2.184 0.437 2.000", "C 0.000 0.000 4.227", "Ta 2.184 0.437 4.227", "Ta 0.000 0.000 6.428", "C 2.184 0.437 6.458", "C 0.000 0.000 8.645", "Ta 2.184 0.437 8.707", "Ta 0.000 0.000 10.895", "C 2.184 0.437 10.891", "C 0.000 0.000 13.133", "Ta 2.184 0.437 13.070", "Ta 0.000 0.000 15.366", "C 2.183 0.437 15.346", "Ta 2.183 0.437 17.606", "C 0.000 0.000 17.495", "W 0.000 0.000 19.569", "W 2.183 0.437 21.120", "W 4.367 0.874 22.572"]}}, "run_times": ["r²SCAN+rVV10 relaxation of a clean slab (16 atoms): 367 s on 16 vCPUs (Intel Xeon).", "r²SCAN+rVV10 relaxation of whole layers, with the search for lower states, in the DFT code, 6 runs (17 to 18 atoms): 331 to 2,613 s each on 8 vCPUs (AMD EPYC, Intel Xeon).", "r²SCAN+rVV10 relaxation of whole layers from a shifted start, with no symmetry, in the DFT code, 4 runs (17 to 18 atoms): 123 to 870 s each on 8 vCPUs (AMD EPYC, Intel Xeon).", "PBEsol relaxation of a clean slab (16 atoms): 26 s on 16 vCPUs (Intel Xeon).", "PBEsol relaxation of whole layers, with the search for lower states, in the DFT code, 3 runs (17 to 19 atoms): 122 to 404 s each on 16 vCPUs (Intel Xeon).", "PBEsol relaxation of whole layers from a shifted start, with no symmetry, in the DFT code, 3 runs (17 to 19 atoms): 77 to 178 s each on 16 vCPUs (AMD EPYC, Intel Xeon).", "rev-vdW-DF2 relaxation of a clean slab (16 atoms): 38 s on 16 vCPUs (Intel Xeon).", "rev-vdW-DF2 relaxation of whole layers, with the search for lower states, in the DFT code, 3 runs (17 to 19 atoms): 89 to 403 s each on 16 vCPUs (AMD EPYC, Intel Xeon).", "rev-vdW-DF2 relaxation of whole layers from a shifted start, with no symmetry, in the DFT code, 3 runs (17 to 19 atoms): 82 to 176 s each on 16 vCPUs (AMD EPYC, Intel Xeon).", "RPBE relaxation of a clean slab (16 atoms): 18 s on 16 vCPUs (AMD EPYC).", "RPBE relaxation of whole layers, with the search for lower states, in the DFT code, 3 runs (17 to 19 atoms): 144 to 265 s each on 16 vCPUs (Intel Xeon).", "RPBE relaxation of whole layers from a shifted start, with no symmetry, in the DFT code, 3 runs (17 to 19 atoms): 51 to 166 s each on 16 vCPUs (AMD EPYC, Intel Xeon).", "r²SCAN+rVV10 relaxation of whole layers, with the search for lower states, in the DFT code, 2 runs (19 atoms): 1,292 to 2,188 s each on 16 vCPUs (AMD EPYC).", "r²SCAN+rVV10 relaxation of whole layers from a shifted start, with no symmetry, in the DFT code, 3 runs (19 atoms): 237 to 610 s each on 16 vCPUs (AMD EPYC, Intel Xeon).", "r²SCAN+rVV10 single point of a clean slab, with the search for lower states, in the DFT code (16 atoms): 154 s on 16 vCPUs (AMD EPYC).", "r²SCAN+rVV10 states of a free atom in the DFT code (1 atoms): 31 s on 8 vCPUs (AMD EPYC).", "r²SCAN+rVV10 relaxation of a bulk metal in the DFT code (1 atoms): 9 s on 8 vCPUs (AMD EPYC).", "PBEsol single point of a clean slab, with the search for lower states, in the DFT code (16 atoms): 288 s on 16 vCPUs (Intel Xeon).", "PBEsol states of a free atom in the DFT code (1 atoms): 13 s on 8 vCPUs (AMD EPYC).", "PBEsol relaxation of a bulk metal in the DFT code (1 atoms): 8 s on 8 vCPUs (AMD EPYC).", "rev-vdW-DF2 single point of a clean slab, with the search for lower states, in the DFT code (16 atoms): 115 s on 16 vCPUs (AMD EPYC).", "rev-vdW-DF2 states of a free atom in the DFT code (1 atoms): 30 s on 8 vCPUs (AMD EPYC).", "rev-vdW-DF2 relaxation of a bulk metal in the DFT code (1 atoms): 12 s on 8 vCPUs (AMD EPYC).", "RPBE single point of a clean slab, with the search for lower states, in the DFT code (16 atoms): 131 s on 16 vCPUs (AMD EPYC).", "RPBE states of a free atom in the DFT code (1 atoms): 13 s on 8 vCPUs (AMD EPYC).", "RPBE relaxation of a bulk metal in the DFT code (1 atoms): 7 s on 8 vCPUs (AMD EPYC)."]}